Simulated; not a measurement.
{"material": "4H SiC(11-20) on P6₃mc ZnO(10-10)", "family": "junctions of semiconductors and insulators", "design": {"substrate": "ZnO", "film": "SiC 4H", "fit": 1}, "method": "One abrupt interface between two stoichiometric slabs in vacuum, at 0 K, with the film strained to the substrate. Each crystal was relaxed beforehand in r²SCAN+rVV10 in VASP. The learned potential PET-MAD ranked its faces and endings, and with D3 chose the arrangement, and but for a ferromagnet set the film's thinning and inner displacements and each slab's far face, which DFT holds as they are. r²SCAN+rVV10 in our DFT code (PAW, 480 eV, dipole correction) relaxed up to 6 Å on each side of the interface, and the same atoms of each slab alone, for up to three pairs of endings. The values are those of the pair with the highest work of separation less what its two cuts cost in the potential. Band edges are those of the unstrained bulk crystals in HSE06, plus any spin–orbit shift from r²SCAN in VASP, lined up by the atoms' potentials in each slab's middle, and followed to the interface along any field there.", "check_against_measurements": {"summary": "The valence offsets were compared with published measurements on 103 pairs, whatever face was measured, and the conduction offsets on 40, many of them derived from measured gaps. They were 0.91 and 0.93 eV off (root mean square). Half of the valence offsets were within 0.38 eV, but 19 missed by over 1 eV, and the worst by 3.9 eV. Sorted afterwards, those with a face that is said to be made neutral by a partly filled plane, or with a warning of a field, did no better than predicting no change, and those with a gap of over 6 eV were about 1.2 eV off. The work and the dipole are unchecked. About a fifth of the library was added after this comparison: most of its magnets, ordered alloys and semimetals, every crystal of over 24 atoms, and those with Pr, Nd or a noble gas.", "properties": {"valence offset": {"bar": "missed, with a mean error in a change of 0.92 eV, against a bar of 0.35 and 1.76 for predicting no change", "least_change_taken_as_resolved": "0.95 eV"}, "conduction offset": {"bar": "missed, with a mean error in a change of 0.70 eV, against a bar of 0.35 and 1.42 for predicting no change", "least_change_taken_as_resolved": "0.95 eV"}}}, "warnings": ["Nothing tests whether the two crystals would react, or whether this interface could be grown. Other faces, endings or oxygen contents can give very different values."], "caution": "Some of these results are doubtful; see the notes after them.", "substrate": {"formula": "ZnO", "space_group": "P6_3mc", "lattice_lengths_A": [3.232, 3.232, 5.202], "face": "(10-10)", "cells_in_the_ending": 1, "outer_planes_before_relaxing": "ZnO, ZnO at 0.9 Å, ZnO at 2.8 Å", "hse06_gap_eV": 2.52, "spin_orbit_coupling_included": true, "bare_ionisation_energy_eV": 7.07, "bare_electron_affinity_eV": 4.55}, "film": {"formula": "SiC", "space_group": "P6_3mc (4H)", "lattice_lengths_A": [3.074, 3.074, 10.063], "face": "(11-20)", "cells_in_the_ending": 1, "outer_planes_before_relaxing": "Si₄C₄, Si₄C₄ at 1.5 Å", "hse06_gap_eV": 3.14, "spin_orbit_coupling_included": false, "bare_ionisation_energy_eV": 6.34, "bare_electron_affinity_eV": 3.19}, "fit": "1 cell of SiC(11-20) on 3 of ZnO(10-10), with [1-100] along [0001], in 50.4 Å² and 192 atoms; the film is strained by −2.3% and −3.6% in the plane and +1.2% along its normal", "values": {"valence_offset_eV": 1.82, "conduction_offset_eV": 2.44, "work_of_separation_J_per_m2": 2.65, "shortest_distance_across_A": 1.68, "interface_dipole_eV": 1.08, "alignment": "staggered (type II), with the lower conduction edge in ZnO and the higher valence edge in SiC"}, "standard_errors": {"valence_offset_eV": 0.2, "conduction_offset_eV": 0.2}, "definitions": {"valence_offset_eV": "The film's valence edge less the substrate's.", "conduction_offset_eV": "The film's conduction edge less the substrate's.", "work_of_separation_J_per_m2": "The energy to part the interface into two relaxed slabs, with the film still strained.", "shortest_distance_across_A": "The shortest distance between an atom of the substrate and one of the film.", "interface_dipole_eV": "How far joining raises the film's levels against the substrate's, from where a common vacuum level puts them.", "standard_errors": "Rough allowances for tied endings, a field in a slab or charge in r²SCAN's bands. They aren't statistical, and leave out the method's own error."}, "search": ["the learned potential PET-MAD, with D3's dispersion, relaxed 32 placings, and has a work of separation of 2.79 J/m² for this one", "ZnO ends, before relaxing and in one cell of its face, in ZnO, ZnO at 0.9 Å, ZnO at 2.8 Å", "SiC ends, before relaxing and in one cell of its face, in Si₄C₄, Si₄C₄ at 1.5 Å"], "other_endings": [], "bonding": "shortest distance across 1.68 Å (Si–O, the film's atom first); contacts within 1.17 times their covalent radii and 0.7 Å of both atoms' shortest: Si–O 5.9 per nm² at 1.68–1.70 Å, C–Zn 7.9 per nm² at 2.00–2.13 Å, Si–Zn 2.0 per nm² at 2.69 Å", "structure": {"cell_A": [[0.0, 5.202, 0.0], [-9.696, 0.0, 0.0], [0.0, 0.0, 53.76]], "symbols": "Zn O Zn O Zn O Zn O Zn O Zn O Zn O Zn O Zn O Zn O Zn O Zn O Zn O Zn O Zn O Zn O Zn O Zn O Zn O Zn O Zn O Zn O Zn O Zn O Zn O Zn O Zn O Zn O Zn O Zn O Zn O Zn O Zn O Zn O Zn O Zn O Zn O Zn O Zn O Zn O Zn O Zn O Zn O Zn O Zn O Zn O Zn O Zn O Si Si Si Si C C C C Si Si Si Si C C C C Si Si Si Si C C C C Si Si Si Si C C C C Si Si Si Si C C C C Si Si Si Si C C C C Si Si Si Si C C C C Si Si Si Si C C C C Si Si Si Si C C C C Si Si Si Si C C C C Si Si Si Si C C C C Si Si Si Si C C C C", "substrate_atoms": 96, "positions_from_the_learned_potential_A": [[-4.86, 5.03, 7.57], [-4.85, 3.22, 7.24], [-3.23, 2.61, 8.05], [-3.24, 0.64, 8.17], [-3.23, 5.19, 10.07], [-3.23, 3.23, 10.0], [-4.85, 2.62, 10.92], [-4.85, 0.64, 10.95], [-4.85, 0.0, 12.81], [-4.85, 3.23, 12.81], [-3.23, 2.6, 13.74], [-3.23, 0.63, 13.74], [-3.23, 0.0, 15.6], [-3.23, 3.23, 15.6], [-4.85, 2.6, 16.54], [-4.85, 0.63, 16.54], [-4.85, 0.0, 18.4], [-4.85, 3.23, 18.4], [-3.23, 2.6, 19.34], [-3.23, 0.63, 19.34], [-3.23, 0.0, 21.2], [-3.23, 3.23, 21.2], [-4.85, 2.6, 22.14], [-4.85, 0.63, 22.14], [-4.89, 0.07, 24.07], [-4.94, 3.29, 23.99], [-6.49, 2.69, 25.03], [-6.45, 0.7, 25.24], [-3.11, 0.05, 26.92], [-3.14, 3.36, 26.44], [-4.75, 3.1, 27.43], [-4.11, 1.29, 28.01], [-1.62, 5.03, 7.57], [-1.62, 3.22, 7.24], [-0.0, 2.61, 8.05], [-0.01, 0.64, 8.17], [-0.0, 5.19, 10.07], [-0.0, 3.23, 10.0], [-1.62, 2.62, 10.92], [-1.62, 0.64, 10.95], [-1.62, 0.0, 12.81], [-1.62, 3.23, 12.81], [-0.0, 2.6, 13.74], [-0.0, 0.63, 13.74], [-0.0, 0.0, 15.6], [-0.0, 3.23, 15.6], [-1.62, 2.6, 16.54], [-1.62, 0.63, 16.54], [-1.62, 0.0, 18.4], [-1.62, 3.23, 18.4], [-0.0, 2.6, 19.34], [-0.0, 0.63, 19.34], [-0.0, 0.0, 21.2], [-0.0, 3.23, 21.2], [-1.62, 2.6, 22.14], [-1.62, 0.63, 22.14], [-1.66, 5.2, 23.98], [-1.62, 3.25, 23.93], [-3.27, 2.58, 24.7], [-3.22, 0.65, 25.0], [-0.14, 5.14, 26.68], [-9.68, 3.19, 26.48], [-1.6, 2.59, 27.36], [-1.52, 4.77, 28.06], [-8.09, 5.03, 7.57], [-8.08, 3.22, 7.24], [-6.47, 2.61, 8.05], [-6.47, 0.64, 8.17], [-6.47, 5.19, 10.07], [-6.47, 3.23, 10.0], [-8.08, 2.62, 10.92], [-8.08, 0.64, 10.95], [-8.08, 0.0, 12.81], [-8.08, 3.23, 12.81], [-6.46, 2.6, 13.74], [-6.46, 0.63, 13.74], [-6.46, 0.0, 15.6], [-6.46, 3.23, 15.6], [-8.08, 2.6, 16.54], [-8.08, 0.63, 16.54], [-8.08, 0.0, 18.4], [-8.08, 3.23, 18.4], [-6.46, 2.6, 19.34], [-6.46, 0.63, 19.34], [-6.46, 0.0, 21.2], [-6.46, 3.23, 21.2], [-8.08, 2.6, 22.14], [-8.08, 0.63, 22.14], [-8.0, 0.05, 24.04], [-8.0, 3.29, 23.97], [-9.66, 2.57, 24.68], [-0.01, 0.61, 24.88], [-6.51, 0.33, 27.21], [-6.56, 3.43, 26.9], [-8.27, 2.9, 27.79], [-8.58, 0.92, 27.82], [-5.85, 1.46, 46.26], [-1.0, 1.0, 46.27], [-3.44, 4.83, 46.23], [-8.29, 2.83, 46.23], [-4.14, 1.22, 46.51], [-8.98, 1.24, 46.52], [-1.73, 4.61, 46.45], [-6.58, 3.05, 46.45], [-5.98, 3.88, 44.94], [-1.13, 3.78, 44.94], [-3.54, 2.05, 44.96], [-8.39, 0.41, 44.96], [-4.14, 3.8, 44.9], [-8.99, 3.86, 44.9], [-1.71, 2.04, 44.91], [-6.56, 0.42, 44.91], [-5.97, 1.27, 43.33], [-1.12, 1.2, 43.33], [-3.54, 4.67, 43.33], [-8.39, 3.0, 43.33], [-4.13, 1.23, 43.36], [-8.97, 1.24, 43.36], [-1.69, 4.64, 43.35], [-6.54, 3.02, 43.35], [-5.97, 3.85, 41.79], [-1.12, 3.81, 41.79], [-3.54, 2.07, 41.8], [-8.39, 0.39, 41.8], [-4.13, 3.83, 41.79], [-8.98, 3.84, 41.79], [-1.7, 2.06, 41.79], [-6.55, 0.4, 41.79], [-5.97, 1.24, 40.24], [-1.12, 1.22, 40.24], [-3.54, 4.68, 40.24], [-8.39, 2.99, 40.24], [-4.13, 1.23, 40.24], [-8.98, 1.23, 40.24], [-1.7, 4.67, 40.24], [-6.54, 3.0, 40.24], [-5.97, 3.84, 38.68], [-1.12, 3.82, 38.68], [-3.54, 2.08, 38.68], [-8.39, 0.38, 38.68], [-4.13, 3.83, 38.68], [-8.98, 3.83, 38.68], [-1.7, 2.07, 38.68], [-6.54, 0.39, 38.68], [-5.97, 1.24, 37.13], [-1.12, 1.22, 37.13], [-3.54, 4.68, 37.13], [-8.39, 2.99, 37.13], [-4.13, 1.23, 37.13], [-8.98, 1.23, 37.13], [-1.7, 4.67, 37.13], [-6.54, 3.0, 37.13], [-5.97, 3.84, 35.57], [-1.12, 3.82, 35.57], [-3.54, 2.08, 35.57], [-8.39, 0.38, 35.57], [-4.13, 3.83, 35.57], [-8.98, 3.83, 35.57], [-1.7, 2.07, 35.57], [-6.54, 0.39, 35.57], [-5.97, 1.24, 34.01], [-1.12, 1.23, 34.0], [-3.54, 4.67, 34.01], [-8.39, 2.99, 34.02], [-4.13, 1.22, 34.02], [-8.97, 1.23, 34.01], [-1.7, 4.68, 34.03], [-6.55, 2.99, 34.04], [-5.96, 3.84, 32.51], [-1.12, 3.84, 32.47], [-3.52, 2.05, 32.46], [-8.39, 0.39, 32.45], [-4.12, 3.81, 32.46], [-8.98, 3.84, 32.48], [-1.68, 2.08, 32.44], [-6.54, 0.39, 32.45], [-5.94, 1.24, 30.88], [-1.11, 1.27, 30.83], [-3.52, 4.63, 30.88], [-8.41, 2.99, 30.92], [-4.12, 1.17, 30.93], [-8.97, 1.24, 30.88], [-1.69, 4.73, 30.94], [-6.58, 2.96, 30.98], [-5.85, 3.99, 29.7], [-1.08, 3.9, 29.42], [-3.5, 2.01, 29.4], [-8.34, 0.32, 29.38], [-4.17, 3.71, 29.38], [-8.96, 3.84, 29.41], [-1.71, 2.18, 29.35], [-6.53, 0.38, 29.34]], "relaxed_positions_A": [[-4.86, 5.03, 7.57], [-4.85, 3.22, 7.24], [-3.23, 2.61, 8.05], [-3.24, 0.64, 8.17], [-3.23, 5.19, 10.07], [-3.23, 3.23, 10.0], [-4.85, 2.62, 10.92], [-4.85, 0.64, 10.95], [-4.85, 0.0, 12.81], [-4.85, 3.23, 12.81], [-3.23, 2.6, 13.74], [-3.23, 0.63, 13.74], [-3.23, 0.0, 15.6], [-3.23, 3.23, 15.6], [-4.85, 2.6, 16.54], [-4.85, 0.63, 16.54], [-4.85, 0.0, 18.4], [-4.85, 3.23, 18.4], [-3.23, 2.6, 19.34], [-3.23, 0.63, 19.34], [-3.23, 0.0, 21.2], [-3.23, 3.23, 21.2], [-4.85, 2.6, 22.14], [-4.85, 0.63, 22.14], [-4.88, 0.06, 24.09], [-4.94, 3.29, 23.98], [-6.5, 2.69, 25.04], [-6.45, 0.71, 25.23], [-3.11, 0.06, 26.97], [-3.12, 3.38, 26.42], [-4.74, 3.14, 27.42], [-4.12, 1.32, 28.0], [-1.62, 5.03, 7.57], [-1.62, 3.22, 7.24], [-0.0, 2.61, 8.05], [-0.01, 0.64, 8.17], [-0.0, 5.19, 10.07], [-0.0, 3.23, 10.0], [-1.62, 2.62, 10.92], [-1.62, 0.64, 10.95], [-1.62, 0.0, 12.81], [-1.62, 3.23, 12.81], [0.0, 2.6, 13.74], [0.0, 0.63, 13.74], [0.0, 0.0, 15.6], [0.0, 3.23, 15.6], [-1.62, 2.6, 16.54], [-1.62, 0.63, 16.54], [-1.62, 0.0, 18.4], [-1.62, 3.23, 18.4], [0.0, 2.6, 19.34], [0.0, 0.63, 19.34], [0.0, 0.0, 21.2], [0.0, 3.23, 21.2], [-1.62, 2.6, 22.14], [-1.62, 0.63, 22.14], [-1.66, 5.2, 23.99], [-1.61, 3.25, 23.92], [-3.27, 2.59, 24.7], [-3.22, 0.66, 25.0], [-0.11, 5.15, 26.69], [-9.66, 3.2, 26.47], [-1.59, 2.58, 27.36], [-1.51, 4.76, 28.05], [-8.09, 5.03, 7.57], [-8.08, 3.22, 7.24], [-6.47, 2.61, 8.05], [-6.47, 0.64, 8.17], [-6.47, 5.19, 10.07], [-6.47, 3.23, 10.0], [-8.08, 2.62, 10.92], [-8.08, 0.64, 10.95], [-8.08, 0.0, 12.81], [-8.08, 3.23, 12.81], [-6.46, 2.6, 13.74], [-6.46, 0.63, 13.74], [-6.46, 0.0, 15.6], [-6.46, 3.23, 15.6], [-8.08, 2.6, 16.54], [-8.08, 0.63, 16.54], [-8.08, 0.0, 18.4], [-8.08, 3.23, 18.4], [-6.46, 2.6, 19.34], [-6.46, 0.63, 19.34], [-6.46, 0.0, 21.2], [-6.46, 3.23, 21.2], [-8.08, 2.6, 22.14], [-8.08, 0.63, 22.14], [-7.99, 0.05, 24.06], [-8.0, 3.29, 23.95], [-9.65, 2.57, 24.69], [-0.01, 0.61, 24.88], [-6.5, 0.35, 27.23], [-6.55, 3.45, 26.87], [-8.27, 2.91, 27.81], [-8.55, 0.93, 27.81], [-5.85, 1.47, 46.29], [-1.0, 1.01, 46.29], [-3.44, 4.84, 46.25], [-8.29, 2.84, 46.25], [-4.14, 1.22, 46.53], [-8.99, 1.25, 46.54], [-1.73, 4.62, 46.47], [-6.58, 3.06, 46.47], [-5.98, 3.89, 44.96], [-1.13, 3.79, 44.96], [-3.54, 2.06, 44.98], [-8.39, 0.42, 44.98], [-4.15, 3.81, 44.92], [-8.99, 3.87, 44.92], [-1.71, 2.05, 44.93], [-6.56, 0.43, 44.93], [-5.97, 1.28, 43.36], [-1.12, 1.2, 43.36], [-3.54, 4.68, 43.35], [-8.39, 3.0, 43.35], [-4.13, 1.23, 43.38], [-8.98, 1.25, 43.38], [-1.7, 4.65, 43.37], [-6.55, 3.03, 43.37], [-5.97, 3.86, 41.81], [-1.12, 3.82, 41.81], [-3.54, 2.08, 41.82], [-8.39, 0.4, 41.82], [-4.13, 3.83, 41.81], [-8.98, 3.85, 41.81], [-1.7, 2.07, 41.81], [-6.55, 0.41, 41.81], [-5.97, 1.25, 40.26], [-1.12, 1.23, 40.26], [-3.54, 4.69, 40.26], [-8.39, 2.99, 40.26], [-4.13, 1.24, 40.26], [-8.98, 1.24, 40.26], [-1.7, 4.68, 40.26], [-6.55, 3.0, 40.26], [-5.97, 3.85, 38.7], [-1.12, 3.83, 38.7], [-3.54, 2.09, 38.7], [-8.39, 0.39, 38.7], [-4.13, 3.84, 38.7], [-8.98, 3.84, 38.7], [-1.7, 2.07, 38.7], [-6.55, 0.4, 38.7], [-5.97, 1.25, 37.15], [-1.12, 1.23, 37.15], [-3.54, 4.69, 37.15], [-8.39, 2.99, 37.15], [-4.13, 1.24, 37.15], [-8.98, 1.24, 37.15], [-1.7, 4.68, 37.15], [-6.55, 3.0, 37.15], [-5.97, 3.85, 35.59], [-1.12, 3.83, 35.59], [-3.54, 2.09, 35.59], [-8.39, 0.39, 35.59], [-4.13, 3.84, 35.59], [-8.98, 3.84, 35.59], [-1.7, 2.07, 35.59], [-6.55, 0.4, 35.59], [-5.97, 1.25, 34.04], [-1.12, 1.24, 34.02], [-3.54, 4.68, 34.03], [-8.4, 3.0, 34.04], [-4.13, 1.23, 34.04], [-8.98, 1.24, 34.03], [-1.7, 4.68, 34.04], [-6.55, 3.0, 34.05], [-5.96, 3.85, 32.53], [-1.13, 3.85, 32.49], [-3.53, 2.07, 32.48], [-8.4, 0.39, 32.47], [-4.12, 3.82, 32.48], [-8.99, 3.85, 32.5], [-1.69, 2.09, 32.46], [-6.55, 0.4, 32.48], [-5.95, 1.25, 30.91], [-1.12, 1.28, 30.85], [-3.53, 4.65, 30.89], [-8.42, 3.0, 30.94], [-4.12, 1.19, 30.94], [-8.98, 1.25, 30.9], [-1.7, 4.73, 30.95], [-6.58, 2.97, 31.0], [-5.88, 3.99, 29.7], [-1.09, 3.91, 29.43], [-3.52, 2.02, 29.41], [-8.34, 0.34, 29.4], [-4.18, 3.73, 29.37], [-8.96, 3.85, 29.43], [-1.72, 2.18, 29.35], [-6.53, 0.39, 29.36]], "largest_force_eV_per_A": 0.044}, "notes_on_the_results": {"warnings": ["In r²SCAN's narrower gaps the two crystals' bands overlap, so charge that passes between them may make the offsets too small."]}, "run_times": ["structure search with the learned potential PET-MAD and D3 (192 atoms): 474 s on 16 vCPUs (AMD EPYC).", "r²SCAN+rVV10 potentials and edges of a bulk crystal in our DFT code, 2 runs (4 to 8 atoms): 4 to 9 s each on 16 vCPUs (AMD EPYC).", "HSE06 band edges of a bulk crystal in our DFT code, 2 runs (4 to 8 atoms): 6 to 13 s each on 16 vCPUs (AMD EPYC, Intel Xeon).", "r²SCAN+rVV10 relaxation of a slab in our DFT code, 3 runs (96 to 192 atoms): 32 to 294 s each on 16 vCPUs (AMD EPYC).", "r²SCAN+rVV10 single point of a slab in our DFT code, 3 runs (96 to 192 atoms): 23 to 107 s each on 16 vCPUs (AMD EPYC)."]}